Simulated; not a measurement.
{"material": "P2₁/c La₂Si₂O₇(011) on F-43m ZnSe(110)", "family": "junctions of semiconductors and insulators", "design": {"substrate": "ZnSe", "film": "La2Si2O7", "fit": 1}, "method": "One abrupt interface between two stoichiometric slabs in vacuum, at 0 K, with the film strained to the substrate. Indices are on the axes of each space group's standard setting. Each crystal was relaxed beforehand in r²SCAN+rVV10 in VASP. The learned potential PET-MAD ranked its faces and endings, and with D3 chose the arrangement, and but for magnetic metals and some other magnets set the film's thinning and inner displacements and each slab's far face, which DFT holds as they are. r²SCAN+rVV10 in our DFT code (PAW, 480 eV, dipole correction) relaxed up to 6 Å on each side of the interface, and the same atoms of each slab alone, for up to three pairs of endings. The values are those of the pair with the highest work of separation less the cost of its two cuts, which is the potential's less what the bare slabs gain in DFT. Band edges are those of the unstrained bulk crystals in HSE06, plus any spin–orbit shift from r²SCAN in VASP, lined up by the atoms' potentials in each slab's middle, and followed to the interface along any field there.", "check_against_measurements": {"summary": "The valence offsets were compared with published measurements on 103 pairs, whatever face was measured, and the conduction offsets on 40, many of them derived from measured gaps. They were 0.91 and 0.93 eV off (root mean square). Half of the valence offsets were within 0.38 eV, but 19 missed by over 1 eV, and the worst by 3.9 eV. Sorted afterwards, those with a face that is said to be made neutral by a partly filled plane, or with a warning of a field, did no better than predicting no change, and those with a gap of over 6 eV were about 1.2 eV off. The work and the dipole are unchecked. About a fifth of the library was added after this comparison: most of its magnets, ordered alloys and semimetals, every crystal of over 24 atoms, and those with Pr, Nd or a noble gas.", "properties": {"valence offset": {"bar": "missed, with a mean error in a change of 0.92 eV, against a bar of 0.35 and 1.76 for predicting no change", "least_change_taken_as_resolved": "0.95 eV"}, "conduction offset": {"bar": "missed, with a mean error in a change of 0.70 eV, against a bar of 0.35 and 1.42 for predicting no change", "least_change_taken_as_resolved": "0.95 eV"}}}, "known_limit": "Our DFT code often warns that a k-mesh, which is shifted off Γ, lacks the crystal's symmetry. For 107 bulk crystals with that warning, the HSE06 gaps were within 0.1 eV of VASP's. Its effect on the slabs is untested.", "warnings": ["Only those faces of La₂Si₂O₇ that have small cells were tried, so it may have one of lower energy.", "Nothing tests how far the two crystals would react in time, or whether this interface could be grown. Other faces, endings or oxygen contents can give very different values."], "caution": "Some of these results are doubtful; see the notes after them.", "substrate": {"formula": "ZnSe", "space_group": "F-43m", "lattice_lengths_A": [5.645, 5.645, 5.645], "face": "(110)", "cells_in_the_ending": 1, "outer_planes_before_relaxing": "ZnSe, ZnSe at 2.0 Å", "on_the_relaxed_bare_face": "each element's outermost atom lies at a depth of 0.0 Å for Se and 0.6 Å for Zn", "hse06_gap_eV": 2.34, "r2scan_rvv10_gap_without_spin_orbit_coupling_eV": 1.87, "spin_orbit_coupling_included": true, "bare_ionisation_energy_eV": 6.18, "bare_electron_affinity_eV": 3.84}, "film": {"formula": "La2Si2O7", "space_group": "P2_1/c", "lattice_lengths_A": [5.424, 8.746, 14.177], "face": "(011)", "cells_in_the_ending": 1, "outer_planes_before_relaxing": "La, La at 0.4 Å, O₂ at 0.9 Å, O₃ at 1.4 Å (the cut goes through a plane of La₂O, and leaves it partly filled, with La)", "on_the_relaxed_bare_face": "each element's outermost atom lies at a depth of 0.0 Å for La, 0.2 Å for O and 1.1 Å for Si", "note": "The lattice lengths are the unstrained crystal's, and the bare levels the strained film's.", "hse06_gap_eV": 6.95, "r2scan_rvv10_gap_without_spin_orbit_coupling_eV": 5.57, "spin_orbit_coupling_included": true, "bare_ionisation_energy_eV": 6.96, "bare_electron_affinity_eV": 0.01}, "fit": "1 cell of La₂Si₂O₇(011) on 4 of ZnSe(110), with [100] along [001], in 90.1 Å² and 212 atoms; the film is strained by +4.1% and +1.1% in the plane and −2.0% along its normal", "values": {"valence_offset_eV": -1.99, "conduction_offset_eV": 2.62, "work_of_separation_J_per_m2": 0.59, "shortest_distance_across_A": 1.99, "interface_dipole_eV": -1.21, "alignment": "straddling (type I), with the lower conduction edge in ZnSe and the higher valence edge in ZnSe"}, "standard_errors": {}, "definitions": {"valence_offset_eV": "The film's valence edge less the substrate's.", "conduction_offset_eV": "The film's conduction edge less the substrate's.", "work_of_separation_J_per_m2": "The energy to part the interface into two relaxed slabs, with the film still strained.", "shortest_distance_across_A": "The shortest distance between an atom of the substrate and one of the film.", "interface_dipole_eV": "How far joining raises the film's levels against the substrate's, from where a common vacuum level puts them."}, "search": ["the learned potential PET-MAD, with D3's dispersion, relaxed 32 placings, and has a work of separation of 0.63 J/m² for this one", "ZnSe ends, before relaxing and in one cell of its face, in ZnSe, ZnSe at 2.0 Å", "La₂Si₂O₇ ends, before relaxing and in one cell of its face, in La, La at 0.4 Å, O₂ at 0.9 Å, O₃ at 1.4 Å (the cut goes through a plane of La₂O, and leaves it partly filled, with La)"], "other_endings": [], "bonding": "shortest distance across 1.99 Å (O–Zn, the film's atom first); contacts within 1.17 times their covalent radii and 0.7 Å of both atoms' shortest: O–Zn 3.3 per nm² at 1.99–2.04 Å, La–Se 4.4 per nm² at 2.98–3.22 Å", "structure": {"cell_A": [[0.0, 5.645, 0.0], [-15.966, 0.0, 0.0], [0.0, 0.0, 53.76]], "symbols": "Zn Se Zn Se Zn Se Zn Se Zn Se Zn Se Zn Se Zn Se Zn Se Zn Se Zn Se Zn Se Zn Se Zn Se Zn Se Zn Se Zn Se Zn Se Zn Se Zn Se Zn Se Zn Se Zn Se Zn Se Zn Se Zn Se Zn Se Zn Se Zn Se Zn Se Zn Se Zn Se Zn Se Zn Se Zn Se Zn Se Zn Se Zn Se Zn Se Zn Se La La O O O O O La O Si O O Si O Si Si O O O La O O O O La O O O Si Si O Si O O Si O La O O O O O La La La La O O O O O La O Si O O Si O Si Si O O O La O O O O La O O O Si Si O Si O O Si O La O O O O O La La La La O O O O O La O Si O O Si O Si Si O O O La O O O O La O O O Si Si O Si O O Si O La O O O O O La La", "substrate_atoms": 80, "positions_from_the_learned_potential_A": [[-9.98, 3.24, 7.25], [-7.99, 4.36, 6.62], [-11.97, 5.63, 8.69], [-9.98, 1.41, 8.79], [-9.98, 2.83, 10.79], [-11.97, 4.25, 10.74], [-11.97, 0.0, 12.76], [-9.98, 1.41, 12.76], [-9.98, 2.82, 14.75], [-11.97, 4.23, 14.75], [-11.97, 0.0, 16.75], [-9.98, 1.41, 16.75], [-9.98, 2.82, 18.74], [-11.97, 4.23, 18.74], [-11.97, 0.01, 20.69], [-9.97, 1.39, 20.72], [-9.94, 2.78, 22.71], [-11.97, 4.18, 22.65], [-12.01, 0.31, 24.19], [-10.02, 1.44, 24.76], [-5.99, 3.24, 7.25], [-3.99, 4.36, 6.62], [-7.98, 5.63, 8.69], [-5.99, 1.41, 8.79], [-5.99, 2.83, 10.79], [-7.98, 4.25, 10.74], [-7.98, 0.0, 12.76], [-5.99, 1.41, 12.76], [-5.99, 2.82, 14.75], [-7.98, 4.23, 14.75], [-7.98, 0.0, 16.75], [-5.99, 1.41, 16.75], [-5.99, 2.82, 18.74], [-7.98, 4.23, 18.74], [-7.97, 5.63, 20.75], [-5.97, 1.39, 20.69], [-5.91, 2.84, 22.62], [-7.97, 4.18, 22.74], [-8.06, 0.02, 24.66], [-5.96, 1.28, 24.47], [-2.0, 3.24, 7.25], [-0.0, 4.36, 6.62], [-3.99, 5.63, 8.69], [-2.0, 1.41, 8.79], [-1.99, 2.83, 10.79], [-3.99, 4.25, 10.74], [-3.99, 0.0, 12.76], [-2.0, 1.41, 12.76], [-2.0, 2.82, 14.75], [-3.99, 4.23, 14.75], [-3.99, 0.0, 16.75], [-2.0, 1.41, 16.75], [-2.0, 2.82, 18.74], [-3.99, 4.23, 18.74], [-3.98, 5.61, 20.8], [-2.01, 1.41, 20.74], [-2.03, 2.79, 22.74], [-3.96, 4.27, 22.9], [-3.88, 0.11, 24.99], [-2.0, 1.59, 24.83], [-13.97, 3.24, 7.25], [-11.98, 4.36, 6.62], [-15.96, 5.63, 8.69], [-13.97, 1.41, 8.79], [-13.97, 2.83, 10.79], [-15.97, 4.25, 10.74], [0.0, 0.0, 12.76], [-13.97, 1.41, 12.76], [-13.97, 2.82, 14.75], [0.0, 4.23, 14.75], [0.0, 0.0, 16.75], [-13.97, 1.41, 16.75], [-13.97, 2.82, 18.74], [0.0, 4.23, 18.74], [-0.03, 5.63, 20.77], [-13.99, 1.39, 20.69], [-14.05, 2.86, 22.61], [-0.06, 4.26, 22.85], [-15.95, 0.21, 24.76], [-13.96, 1.53, 24.57], [-13.72, 5.53, 47.14], [-3.93, 5.27, 46.95], [-12.06, 1.47, 47.02], [-11.82, 4.19, 46.67], [-4.22, 2.99, 46.79], [-5.97, 0.08, 46.5], [-14.95, 3.81, 46.54], [-9.9, 0.11, 46.07], [-2.46, 1.19, 45.88], [-11.88, 2.71, 45.96], [-15.11, 1.18, 45.82], [-2.18, 4.01, 45.75], [-3.11, 2.67, 45.67], [-8.01, 4.33, 45.43], [-14.76, 2.71, 45.34], [-6.98, 5.58, 45.25], [-10.52, 2.3, 45.18], [-7.99, 1.22, 45.1], [-13.17, 2.71, 44.94], [-0.85, 5.48, 44.47], [-3.72, 2.69, 44.13], [-15.62, 3.23, 44.09], [-10.25, 5.0, 44.05], [-6.03, 5.45, 43.93], [-8.87, 2.84, 43.55], [-12.52, 0.04, 42.98], [-1.77, 1.38, 42.81], [-15.19, 0.4, 42.8], [-2.84, 2.61, 42.76], [-10.94, 5.46, 42.67], [-2.01, 4.0, 42.48], [-6.44, 5.48, 42.36], [-7.48, 4.23, 42.03], [-10.28, 1.17, 42.05], [-13.82, 0.08, 42.03], [-7.23, 1.2, 41.93], [-15.74, 2.72, 41.82], [-10.62, 4.22, 41.66], [-3.76, 2.22, 41.49], [-5.14, 5.16, 41.44], [-13.94, 4.36, 41.15], [-13.73, 1.33, 40.93], [-2.87, 5.61, 40.74], [-5.81, 2.82, 40.6], [-8.87, 5.54, 40.27], [-11.81, 2.75, 40.14], [-0.94, 1.39, 39.94], [-0.74, 4.0, 39.72], [-9.53, 3.21, 39.43], [-10.91, 0.5, 39.38], [-4.06, 4.14, 39.21], [-14.9, 0.0, 39.06], [-7.45, 1.51, 38.95], [-0.86, 2.63, 38.84], [-4.4, 1.54, 38.82], [-7.2, 4.12, 38.84], [-8.24, 2.88, 38.51], [-12.67, 4.35, 38.43], [-3.76, 2.91, 38.18], [-11.84, 0.08, 38.13], [-15.49, 2.27, 38.01], [-12.89, 1.32, 37.98], [-2.18, 2.68, 37.88], [-5.71, 5.58, 37.43], [-8.65, 2.86, 36.95], [-4.54, 3.4, 36.85], [-15.04, 4.99, 36.89], [-10.93, 5.53, 36.8], [-13.88, 2.81, 36.31], [-1.44, 0.06, 35.86], [-6.69, 1.42, 35.76], [-4.1, 0.48, 35.72], [-7.74, 2.67, 35.61], [-15.82, 5.48, 35.56], [-6.91, 4.04, 35.31], [-11.34, 5.51, 35.23], [-12.38, 4.26, 34.9], [-15.19, 1.2, 34.92], [-2.75, 0.11, 34.9], [-12.13, 1.23, 34.79], [-4.68, 2.75, 34.69], [-15.53, 4.25, 34.53], [-8.67, 2.25, 34.36], [-10.05, 5.19, 34.31], [-2.87, 4.39, 34.01], [-2.67, 1.36, 33.8], [-7.77, 5.64, 33.6], [-10.72, 2.85, 33.47], [-13.77, 5.57, 33.14], [-0.75, 2.78, 33.01], [-5.85, 1.42, 32.81], [-5.64, 4.03, 32.59], [-14.44, 3.24, 32.29], [-15.82, 0.53, 32.25], [-8.96, 4.17, 32.08], [-3.84, 0.03, 31.92], [-12.35, 1.54, 31.82], [-5.77, 2.66, 31.73], [-9.34, 1.58, 31.67], [-12.08, 4.16, 31.78], [-13.13, 2.93, 31.41], [-1.61, 4.39, 31.27], [-8.66, 2.94, 31.06], [-0.76, 0.12, 30.97], [-4.38, 2.36, 30.99], [-1.84, 1.35, 30.96], [-7.06, 2.68, 30.77], [-10.74, 5.62, 30.17], [-13.58, 2.98, 29.88], [-9.33, 3.43, 29.69], [-3.98, 5.25, 29.51], [-15.88, 5.64, 29.57], [-2.75, 2.9, 29.33], [-6.33, 5.41, 28.38], [-11.63, 1.65, 28.61], [-9.08, 0.39, 28.56], [-12.68, 2.92, 28.53], [-4.72, 0.22, 28.21], [-11.66, 4.19, 28.39], [-0.62, 0.02, 28.06], [-1.46, 4.29, 27.99], [-4.58, 1.82, 27.99], [-7.74, 0.3, 27.69], [-1.29, 1.49, 27.99], [-9.81, 2.81, 27.62], [-4.29, 5.05, 26.83], [-13.76, 2.84, 27.35], [-15.61, 5.48, 26.75], [-7.91, 4.81, 26.48], [-7.55, 1.84, 27.2], [-15.8, 2.95, 26.71], [-5.89, 3.27, 26.64]], "relaxed_positions_A": [[-9.98, 3.24, 7.25], [-7.99, 4.36, 6.62], [-11.97, 5.63, 8.69], [-9.98, 1.41, 8.79], [-9.98, 2.83, 10.79], [-11.97, 4.25, 10.74], [-11.97, 0.0, 12.76], [-9.98, 1.41, 12.76], [-9.98, 2.82, 14.75], [-11.97, 4.23, 14.75], [-11.97, 0.0, 16.75], [-9.98, 1.41, 16.75], [-9.98, 2.82, 18.74], [-11.97, 4.23, 18.74], [-11.97, 0.01, 20.7], [-9.96, 1.39, 20.72], [-9.93, 2.78, 22.72], [-11.96, 4.17, 22.64], [-12.0, 0.3, 24.2], [-10.0, 1.44, 24.75], [-5.99, 3.24, 7.25], [-3.99, 4.36, 6.62], [-7.98, 5.63, 8.69], [-5.99, 1.41, 8.79], [-5.99, 2.83, 10.79], [-7.98, 4.25, 10.74], [-7.98, 0.0, 12.76], [-5.99, 1.41, 12.76], [-5.99, 2.82, 14.75], [-7.98, 4.23, 14.75], [-7.98, 0.0, 16.75], [-5.99, 1.41, 16.75], [-5.99, 2.82, 18.74], [-7.98, 4.23, 18.74], [-7.97, 5.63, 20.76], [-5.96, 1.38, 20.69], [-5.89, 2.83, 22.63], [-7.96, 4.18, 22.74], [-8.04, 0.03, 24.67], [-5.95, 1.3, 24.49], [-2.0, 3.24, 7.25], [-0.0, 4.36, 6.62], [-3.99, 5.63, 8.69], [-2.0, 1.41, 8.79], [-1.99, 2.83, 10.79], [-3.99, 4.25, 10.74], [-3.99, 0.0, 12.76], [-2.0, 1.41, 12.76], [-2.0, 2.82, 14.75], [-3.99, 4.23, 14.75], [-3.99, 0.0, 16.75], [-2.0, 1.41, 16.75], [-2.0, 2.82, 18.74], [-3.99, 4.23, 18.74], [-3.97, 5.6, 20.81], [-2.0, 1.41, 20.74], [-2.03, 2.78, 22.76], [-3.95, 4.28, 22.91], [-3.88, 0.13, 25.04], [-1.98, 1.55, 24.82], [-13.97, 3.24, 7.25], [-11.98, 4.36, 6.62], [-15.96, 5.63, 8.69], [-13.97, 1.41, 8.79], [-13.97, 2.83, 10.79], [-15.97, 4.25, 10.74], [0.0, 0.0, 12.76], [-13.97, 1.41, 12.76], [-13.97, 2.82, 14.75], [0.0, 4.23, 14.75], [0.0, 0.0, 16.75], [-13.97, 1.41, 16.75], [-13.97, 2.82, 18.74], [0.0, 4.23, 18.74], [-0.03, 5.62, 20.79], [-13.99, 1.39, 20.69], [-14.04, 2.85, 22.62], [-0.04, 4.26, 22.86], [-15.91, 0.21, 24.78], [-13.93, 1.54, 24.6], [-13.72, 5.53, 47.16], [-3.93, 5.27, 46.97], [-12.07, 1.46, 47.04], [-11.83, 4.18, 46.69], [-4.23, 2.98, 46.82], [-5.97, 0.07, 46.52], [-14.95, 3.8, 46.56], [-9.9, 0.11, 46.09], [-2.46, 1.19, 45.9], [-11.88, 2.71, 45.98], [-15.11, 1.18, 45.85], [-2.18, 4.01, 45.78], [-3.12, 2.66, 45.69], [-8.01, 4.33, 45.45], [-14.77, 2.71, 45.37], [-6.98, 5.58, 45.28], [-10.53, 2.3, 45.21], [-7.99, 1.21, 45.13], [-13.17, 2.71, 44.97], [-0.86, 5.48, 44.49], [-3.73, 2.69, 44.15], [-15.63, 3.23, 44.11], [-10.26, 4.99, 44.07], [-6.04, 5.45, 43.95], [-8.87, 2.83, 43.58], [-12.53, 0.04, 43.01], [-1.78, 1.37, 42.83], [-15.19, 0.39, 42.82], [-2.85, 2.61, 42.78], [-10.94, 5.46, 42.69], [-2.01, 4.0, 42.5], [-6.44, 5.48, 42.38], [-7.48, 4.23, 42.05], [-10.29, 1.17, 42.08], [-13.82, 0.08, 42.06], [-7.23, 1.2, 41.95], [-15.74, 2.71, 41.84], [-10.63, 4.22, 41.68], [-3.77, 2.22, 41.52], [-5.15, 5.15, 41.47], [-13.94, 4.36, 41.17], [-13.74, 1.32, 40.95], [-2.87, 5.61, 40.76], [-5.82, 2.81, 40.62], [-8.87, 5.53, 40.3], [-11.82, 2.74, 40.16], [-0.95, 1.39, 39.96], [-0.74, 4.0, 39.74], [-9.54, 3.21, 39.45], [-10.92, 0.5, 39.4], [-4.06, 4.14, 39.24], [-14.91, -0.0, 39.08], [-7.46, 1.51, 38.97], [-0.87, 2.63, 38.86], [-4.41, 1.54, 38.84], [-7.2, 4.12, 38.87], [-8.25, 2.88, 38.54], [-12.67, 4.34, 38.45], [-3.77, 2.9, 38.21], [-11.85, 0.08, 38.15], [-15.49, 2.26, 38.03], [-12.9, 1.32, 38.01], [-2.18, 2.68, 37.91], [-5.71, 5.58, 37.45], [-8.66, 2.86, 36.97], [-4.54, 3.4, 36.88], [-15.05, 4.99, 36.91], [-10.93, 5.52, 36.82], [-13.88, 2.8, 36.33], [-1.45, 0.05, 35.88], [-6.69, 1.42, 35.78], [-4.1, 0.47, 35.75], [-7.74, 2.66, 35.64], [-15.83, 5.48, 35.58], [-6.91, 4.04, 35.34], [-11.34, 5.5, 35.25], [-12.39, 4.26, 34.92], [-15.19, 1.2, 34.94], [-2.76, 0.11, 34.92], [-12.14, 1.23, 34.82], [-4.68, 2.74, 34.71], [-15.53, 4.25, 34.55], [-8.67, 2.25, 34.39], [-10.05, 5.18, 34.34], [-2.88, 4.39, 34.04], [-2.67, 1.35, 33.82], [-7.77, 5.64, 33.63], [-10.72, 2.84, 33.49], [-13.78, 5.56, 33.16], [-0.76, 2.77, 33.03], [-5.85, 1.42, 32.83], [-5.65, 4.03, 32.61], [-14.44, 3.24, 32.32], [-15.82, 0.53, 32.27], [-8.97, 4.17, 32.1], [-3.85, 0.03, 31.95], [-12.36, 1.54, 31.84], [-5.77, 2.66, 31.75], [-9.36, 1.59, 31.66], [-12.1, 4.16, 31.77], [-13.14, 2.92, 31.43], [-1.62, 4.39, 31.27], [-8.66, 2.94, 31.07], [-0.76, 0.12, 30.98], [-4.38, 2.36, 31.01], [-1.84, 1.35, 30.96], [-7.06, 2.67, 30.78], [-10.75, 5.63, 30.22], [-13.61, 2.95, 29.9], [-9.29, 3.46, 29.69], [-4.0, 5.25, 29.52], [-15.87, 5.64, 29.58], [-2.75, 2.91, 29.36], [-6.36, 5.44, 28.39], [-11.65, 1.65, 28.63], [-9.11, 0.43, 28.56], [-12.7, 2.91, 28.55], [-4.74, 0.23, 28.23], [-11.69, 4.18, 28.42], [-0.61, 0.04, 28.08], [-1.48, 4.32, 27.99], [-4.59, 1.83, 28.0], [-7.77, 0.31, 27.7], [-1.28, 1.51, 28.0], [-9.84, 2.82, 27.65], [-4.31, 5.05, 26.85], [-13.77, 2.84, 27.37], [-15.6, 5.49, 26.76], [-7.94, 4.82, 26.49], [-7.59, 1.83, 27.16], [-15.81, 2.97, 26.74], [-5.93, 3.29, 26.7]], "largest_force_eV_per_A": 0.007}, "notes_on_the_results": {"warnings": ["Alone, the slab of La₂Si₂O₇ has states deep in its gap, as a face that isn't fully reconstructed does. Its bare levels, the dipole and the work may therefore be far from a real surface's, and so may the line-up where the crystals hardly bond.", "Alone, the slab of La₂Si₂O₇ has rearranged, moving an atom of La by 2.4 Å. Its bare levels are that slab's, and the work is measured against it."]}, "run_times": ["structure search with the learned potential PET-MAD and D3 (212 atoms): 858 s on 16 vCPUs (AMD EPYC).", "r²SCAN+rVV10 potentials and edges of a bulk crystal in our DFT code, 2 runs (2 to 44 atoms): 5 to 11 s each on 16 vCPUs (AMD EPYC, Intel Xeon).", "HSE06 band edges of a bulk crystal in our DFT code (2 atoms): 6 s on 16 vCPUs (AMD EPYC).", "HSE06 band edges of a bulk crystal in our DFT code (44 atoms): 19 s on 60 vCPUs (AMD EPYC).", "r²SCAN+rVV10 relaxation of a slab in our DFT code, 3 runs (80 to 212 atoms): 63 to 1,605 s each on 16 vCPUs (AMD EPYC).", "r²SCAN+rVV10 single point of a slab in our DFT code, 3 runs (80 to 212 atoms): 76 to 415 s each on 16 vCPUs (AMD EPYC)."]}